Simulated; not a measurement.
{"material": "P6₃/mmc AuSn(0001) on Pnma GdScO₃(110)", "family": "metals on semiconductors and insulators", "design": {"substrate": "GdScO3", "film": "AuSn", "fit": 1}, "method": "One abrupt interface between two stoichiometric slabs in vacuum, at 0 K, with the film strained to the substrate. Indices are on the axes of each space group's standard setting. Each crystal was relaxed beforehand in r²SCAN+rVV10 in VASP. The learned potential PET-MAD ranked its faces and endings, and with D3 chose the arrangement, and but for magnetic metals and some other magnets set the film's thinning and inner displacements and each slab's far face, which DFT holds as they are. r²SCAN+rVV10 in our DFT code (PAW, 480 eV, dipole correction) relaxed up to 6 Å on each side of the interface, and the same atoms of each slab alone, for up to three pairs of endings. The values are those of the pair with the highest work of separation less the cost of its two cuts, which is the potential's less what the bare slabs gain in DFT. Band edges are those of the unstrained bulk crystals in HSE06, plus any spin–orbit shift from r²SCAN in VASP, lined up by the atoms' potentials in each slab's middle, and followed to the interface along any field there.", "check_against_measurements": {"summary": "The barriers were compared with published measurements on 249 pairs, whatever face was measured and with a pair's two barriers related by its measured gap, and were 0.45 eV off for electrons and 0.53 for holes (root mean square), with the largest misses on wide gaps. Their differences between two substrates under one metal beat predicting none, though for electrons only narrowly without the gaps of over 5 eV, but those between two metals on one substrate didn't: they were 0.44 eV off against 0.38, though 70% of those measured at 0.2 eV or more had the right sign. The works were compared with those of 62 pairs, mostly from liquid drops on ceramics or glass and then raised by 28% (the median by which the solid metals' calculated surface energies exceed their liquids' measured surface tensions), and were 0.76 J/m² too high on average, most of all on nitrides, SiC and diamond, and their differences were worse than predicting none (1.04 against 0.54 J/m²). The dipole is unchecked. Where two metals' barriers were calculated to differ by 0.65 eV or more, the measured difference was typically a third of that, so a ranking of metals is the calculation's, and may not hold in real contacts. The 25 electron barriers that were calculated at 0.6 eV or less, with 1.5 eV or more for holes, were 0.5 eV too low on average. About a fifth of the library was added after this comparison: most of its magnets, ordered alloys and semimetals, every crystal of over 24 atoms, and those with Pr, Nd or a noble gas. Eleven electron barriers with those metals, seven of them Cr's, were then 0.77 eV off, or 0.43 without Cr on BN, which was 2.2 eV too low. Three more were stopped unfinished.", "properties": {"electron barrier": {"bar": "missed, with an error in a change of substrate of 0.63 eV, against a bar of 0.40 and 1.31 for predicting no change", "least_change_taken_as_resolved": "0.65 eV"}, "hole barrier": {"bar": "missed, with an error in a change of substrate of 0.80 eV, against a bar of 0.40 and 1.71 for predicting no change", "least_change_taken_as_resolved": "0.8 eV"}}, "failed": {"a barrier's change between two metals on one substrate": "an error of 0.44 eV, against a bar of 0.40 and 0.38 for predicting no change", "work of separation": "an error in a change of 1.04 J/m², against a bar of 0.45 and 0.54 for predicting no change"}}, "known_limit": "Against measurements of liquid metals on crystals with a gap, this method's works of separation did worse than predicting no change. They are those of ideal, clean faces, and can be many times the measured ones, above all on diamond, SiC and nitrides. Where our DFT code holds a lanthanide's 4f shell in the core, it uses pslibrary's PAW files with an added f projector. That projector was set by agreement with VASP, so a repeat in VASP isn't wholly independent.", "warnings": ["The 4f electrons of Gd are held in the core, as for a trivalent atom, by pslibrary's PAW files with an added f projector that was set by agreement with VASP.", "Nothing tests how far the two crystals would react in time, or whether this interface could be grown. Other faces, endings or oxygen contents can give very different values."], "caution": "Some of these results are doubtful; see the notes after them.", "substrate": {"formula": "GdScO3", "space_group": "Pnma", "lattice_lengths_A": [5.74, 7.91, 5.451], "face": "(110)", "cells_in_the_ending": 1, "outer_planes_before_relaxing": "Gd, O₂ at 0.4 Å, O at 0.9 Å, Sc₂ at 1.5 Å (the cut goes through a plane of GdO₄, and leaves it partly filled, with O₂)", "on_the_relaxed_bare_face": "each element's outermost atom lies at a depth of 0.0 Å for Gd, 0.1 Å for O and 1.2 Å for Sc", "hse06_gap_eV": 6.28, "r2scan_rvv10_gap_without_spin_orbit_coupling_eV": 5.03, "spin_orbit_coupling_included": true, "bare_ionisation_energy_eV": 5.73, "bare_electron_affinity_eV": -0.55}, "film": {"formula": "AuSn", "space_group": "P6_3/mmc", "lattice_lengths_A": [4.334, 4.334, 5.586], "face": "(0001)", "cells_in_the_ending": 1, "outer_planes_before_relaxing": "Au, Sn at 1.4 Å, Au at 2.8 Å", "on_the_relaxed_bare_face": "each element's outermost atom lies at a depth of 0.0 Å for Sn and 0.1 Å for Au", "note": "The lattice lengths are the unstrained crystal's, and the bare levels the strained film's.", "bare_work_function_eV": 4.48}, "fit": "7 cells of AuSn(0001) on 2 of GdScO₃(110), with [1-540] along [001], in 106.6 Å² and 230 atoms; the film is strained by −1.6% and −4.9% in the plane and +4.3% along its normal", "values": {"electron_barrier_eV": 3.24, "hole_barrier_eV": 3.04, "work_of_separation_J_per_m2": 0.93, "shortest_distance_across_A": 2.15, "interface_dipole_eV": 1.79}, "standard_errors": {"work_of_separation_J_per_m2": 0.01, "electron_barrier_eV": 0.23, "hole_barrier_eV": 0.23, "interface_dipole_eV": 0.2, "shortest_distance_across_A": 0.01}, "definitions": {"electron_barrier_eV": "The substrate's conduction edge less the Fermi level.", "hole_barrier_eV": "The Fermi level less the substrate's valence edge.", "work_of_separation_J_per_m2": "The energy to part the interface into two relaxed slabs, with the film still strained.", "shortest_distance_across_A": "The shortest distance between an atom of the substrate and one of the film.", "interface_dipole_eV": "How far joining raises the film's levels against the substrate's, from where a common vacuum level puts them.", "standard_errors": "Rough allowances for tied endings, a field in a slab, charge in r²SCAN's bands or a semimetal's gap on the k-mesh. They aren't statistical, and leave out the method's own error."}, "search": ["the learned potential PET-MAD, with D3's dispersion, relaxed 128 placings of 4 pairs of endings, and has a work of separation of 0.95 J/m² for this one", "GdScO₃ ends, before relaxing and in one cell of its face, in Gd, O₂ at 0.4 Å, O at 0.9 Å, Sc₂ at 1.5 Å (the cut goes through a plane of GdO₄, and leaves it partly filled, with O₂)", "AuSn ends, before relaxing and in one cell of its face, in Au, Sn at 1.4 Å, Au at 2.8 Å", "the potential has no spin, and was given Y in place of Gd"], "other_endings": ["in the same DFT with AuSn ending in Sn, Au at 1.4 Å, Sn at 2.8 Å, which ranks 0.01 J/m² behind: electron barrier 2.78 eV, hole barrier 3.50 eV, dipole +2.19 eV and work of separation 0.94 J/m², with a bare work function of 4.42 eV for AuSn and Sn–O nearest across (its joined cell's furthest atom, of Au, moved 1.61 Å; less sure, for a rearranged joined cell)", "in the same DFT with GdScO₃ ending in O₂, GdO at 0.7 Å, Sc₂ at 1.4 Å, GdO at 2.1 Å (the cut goes through a plane of GdO₃, and leaves it partly filled, with O₂), which ranks 0.27 J/m² behind: electron barrier 2.96 eV, hole barrier 3.32 eV, dipole +0.37 eV and work of separation 0.75 J/m², with a bare ionisation energy of 7.43 eV for GdScO₃ and Sn–O nearest across (its joined cell's furthest atom, of Au, moved 1.98 Å; less sure, for a rearranged joined cell and a rearranged bare slab)", "another pair of endings ties with the first, in this ranking or in the potential's alone, so its values could have come first"], "bonding": "shortest distance across 2.15 Å (Au–O, the film's atom first); contacts within 1.17 times their covalent radii and 0.7 Å of both atoms' shortest: Au–O 1.9 per nm² at 2.15–2.21 Å, Sn–O 1.9 per nm² at 2.16–2.17 Å, Au–Sc 2.8 per nm² at 2.81–3.07 Å, Au–Gd 0.9 per nm² at 3.16 Å, Sn–Gd 1.9 per nm² at 3.33–3.34 Å", "structure": {"cell_A": [[-10.903, 0.0, 0.0], [-5.451, -9.773, 0.0], [0.0, 0.0, 46.08]], "symbols": "Gd O O O Sc Sc O Gd O O O O Gd O Sc Sc O Gd O O O O Gd O Sc Sc O Gd O O O O Gd O Sc Sc O Gd O O O O Gd O Sc Sc O Gd O O O O Gd O Sc Sc O Gd O O O O Gd O Sc Sc O Gd O O O O Gd O Sc Sc O O O Gd Gd O O O Sc Sc O Gd O O O O Gd O Sc Sc O Gd O O O O Gd O Sc Sc O Gd O O O O Gd O Sc Sc O Gd O O O O Gd O Sc Sc O Gd O O O O Gd O Sc Sc O Gd O O O O Gd O Sc Sc O Gd O O O O Gd O Sc Sc O O O Gd Sn Au Sn Au Sn Au Sn Au Sn Au Sn Au Sn Au Sn Au Sn Au Sn Au Sn Au Sn Au Sn Au Sn Au Sn Au Sn Au Sn Au Sn Au Sn Au Sn Au Sn Au Sn Au Sn Au Sn Au Sn Au Sn Au Sn Au Sn Au Sn Au Sn Au Sn Au Sn Au Sn Au Sn Au Sn Au", "substrate_atoms": 160, "positions_from_the_learned_potential_A": [[-10.98, -9.25, 6.63], [-10.03, -1.44, 6.72], [-7.61, -9.47, 6.81], [-6.19, -7.13, 7.13], [-8.0, -7.67, 7.8], [-10.82, -2.85, 7.83], [-9.8, -8.83, 8.38], [-8.4, -0.95, 8.5], [-8.84, -6.0, 8.57], [-6.31, -4.33, 8.89], [-9.24, -3.01, 8.96], [-6.22, -1.45, 9.02], [-5.45, -6.39, 9.1], [-7.14, -8.39, 9.46], [-10.91, -9.45, 10.09], [-8.12, -4.56, 9.86], [-9.26, -0.76, 10.59], [-10.79, -2.82, 10.89], [-10.21, -7.67, 10.91], [-7.12, -6.0, 11.09], [-9.79, -4.79, 11.2], [-7.47, -3.14, 11.39], [-8.08, -7.99, 11.47], [-6.51, -0.24, 11.74], [-8.18, -1.34, 12.28], [-10.9, -6.23, 12.28], [-9.86, -2.41, 12.88], [-8.28, -4.42, 13.15], [-8.86, -9.34, 13.2], [-6.49, -7.68, 13.4], [-9.22, -6.47, 13.48], [-6.13, -4.81, 13.68], [-5.55, -9.73, 13.73], [-7.14, -1.96, 14.0], [-10.9, -3.03, 14.6], [-8.18, -7.92, 14.6], [-9.22, -4.1, 15.2], [-10.8, -6.11, 15.47], [-10.22, -1.25, 15.52], [-7.14, -9.36, 15.72], [-9.86, -8.16, 15.8], [-7.5, -6.49, 16.0], [-8.08, -1.64, 16.05], [-6.49, -3.65, 16.32], [-8.18, -4.72, 16.92], [-10.9, -9.6, 16.92], [-9.86, -5.78, 17.52], [-8.28, -7.79, 17.8], [-8.86, -2.94, 17.84], [-6.49, -1.28, 18.05], [-9.22, -0.07, 18.13], [-6.13, -8.18, 18.33], [-5.55, -3.33, 18.38], [-7.14, -5.33, 18.65], [-10.9, -6.4, 19.25], [-8.18, -1.52, 19.25], [-9.24, -7.52, 19.82], [-10.8, -9.52, 20.05], [-10.21, -4.62, 20.14], [-7.06, -2.94, 20.32], [-9.85, -1.74, 20.44], [-7.48, -0.06, 20.62], [-8.07, -4.92, 20.66], [-6.52, -7.01, 20.95], [-8.18, -8.07, 21.47], [-10.85, -3.21, 21.63], [-9.85, -9.16, 22.1], [-8.2, -1.39, 22.36], [-8.91, -6.27, 22.49], [-6.5, -4.71, 22.6], [-9.0, -3.46, 22.53], [-6.11, -1.7, 22.85], [-5.63, -6.78, 22.99], [-7.07, -8.8, 23.19], [-5.42, -0.04, 23.7], [-8.11, -4.83, 23.75], [-8.88, -0.63, 24.35], [-10.2, -8.0, 24.66], [-7.22, -6.39, 24.7], [-8.13, -8.41, 25.02], [-5.53, -9.25, 6.63], [-4.58, -1.44, 6.72], [-13.06, -9.47, 6.81], [-11.64, -7.13, 7.13], [-13.45, -7.67, 7.8], [-5.37, -2.85, 7.83], [-15.25, -8.83, 8.38], [-2.95, -0.95, 8.5], [-3.39, -6.0, 8.57], [-11.76, -4.33, 8.89], [-3.79, -3.01, 8.96], [-11.67, -1.45, 9.02], [-10.9, -6.39, 9.1], [-12.6, -8.39, 9.46], [-5.46, -9.45, 10.09], [-2.67, -4.56, 9.86], [-3.81, -0.76, 10.59], [-5.34, -2.82, 10.89], [-4.76, -7.67, 10.91], [-12.58, -6.0, 11.09], [-4.34, -4.79, 11.2], [-2.02, -3.14, 11.39], [-13.53, -7.99, 11.47], [-1.06, -0.24, 11.74], [-2.73, -1.34, 12.28], [-5.45, -6.23, 12.28], [-4.41, -2.41, 12.88], [-2.83, -4.42, 13.15], [-14.31, -9.34, 13.2], [-11.94, -7.68, 13.4], [-3.77, -6.47, 13.48], [-11.58, -4.81, 13.68], [-11.0, -9.73, 13.73], [-1.68, -1.96, 14.0], [-5.45, -3.03, 14.6], [-13.63, -7.92, 14.6], [-3.77, -4.1, 15.2], [-5.35, -6.11, 15.47], [-4.77, -1.25, 15.52], [-12.59, -9.36, 15.72], [-15.31, -8.16, 15.8], [-12.95, -6.49, 16.0], [-2.63, -1.64, 16.05], [-11.94, -3.65, 16.32], [-2.73, -4.72, 16.92], [-5.45, -9.6, 16.92], [-4.41, -5.78, 17.52], [-13.73, -7.79, 17.8], [-3.41, -2.94, 17.84], [-1.04, -1.28, 18.05], [-3.77, -0.07, 18.13], [-11.58, -8.18, 18.33], [-11.0, -3.33, 18.38], [-12.59, -5.33, 18.65], [-5.45, -6.4, 19.25], [-2.73, -1.52, 19.25], [-14.69, -7.5, 19.82], [-5.35, -9.51, 20.05], [-4.75, -4.61, 20.14], [-12.52, -2.95, 20.33], [-4.38, -1.73, 20.45], [-2.03, -0.09, 20.63], [-13.52, -4.93, 20.65], [-11.99, -6.99, 20.93], [-13.65, -8.07, 21.48], [-5.4, -3.2, 21.64], [-15.32, -9.16, 22.07], [-2.75, -1.35, 22.4], [-14.38, -6.26, 22.54], [-11.98, -4.71, 22.56], [-3.57, -3.41, 22.6], [-11.57, -1.76, 22.97], [-11.07, -6.74, 22.94], [-12.5, -8.63, 23.2], [-10.71, -0.07, 23.78], [-13.57, -4.81, 23.75], [-3.62, -0.77, 24.5], [-4.76, -8.0, 24.64], [-12.54, -6.31, 24.75], [-13.63, -8.33, 25.06], [-12.3, -9.23, 39.45], [-14.67, -8.74, 38.08], [-13.15, -6.86, 36.58], [-14.68, -8.74, 35.09], [-12.31, -9.23, 33.64], [-14.68, -8.75, 32.18], [-13.22, -6.83, 30.8], [-14.76, -8.69, 29.19], [-12.5, -9.56, 27.95], [-5.73, -8.6, 27.07], [-11.52, -5.04, 39.45], [-2.99, -4.56, 38.08], [-12.37, -2.67, 36.58], [-3.0, -4.55, 35.09], [-11.53, -5.04, 33.64], [-2.99, -4.56, 32.18], [-1.65, -2.64, 30.65], [-12.47, -4.95, 28.89], [-11.45, -5.32, 26.34], [-3.08, -4.1, 26.62], [-8.41, -7.83, 39.45], [-10.78, -7.35, 38.08], [-9.26, -5.46, 36.58], [-10.79, -7.35, 35.09], [-8.42, -7.83, 33.64], [-10.78, -7.35, 32.18], [-9.32, -5.41, 30.68], [-10.88, -7.4, 29.41], [-8.21, -8.37, 28.38], [-10.59, -7.91, 26.84], [-7.63, -3.65, 39.45], [-10.0, -3.16, 38.08], [-8.48, -1.27, 36.58], [-10.01, -3.16, 35.09], [-7.64, -3.65, 33.64], [-10.0, -3.16, 32.18], [-8.49, -1.26, 30.68], [-10.14, -3.11, 29.24], [-7.65, -3.49, 28.06], [-9.32, -3.61, 25.98], [-4.51, -6.44, 39.45], [-6.88, -5.95, 38.08], [-5.36, -4.07, 36.58], [-6.89, -5.95, 35.09], [-4.52, -6.44, 33.64], [-6.89, -5.95, 32.18], [-5.2, -4.08, 30.73], [-6.84, -5.89, 29.41], [-4.3, -6.11, 28.06], [-6.96, -5.93, 26.78], [-3.73, -2.25, 39.45], [-6.1, -1.76, 38.08], [-10.04, -9.65, 36.58], [-6.11, -1.76, 35.09], [-3.74, -2.25, 33.64], [-6.11, -1.76, 32.18], [-9.93, -9.72, 30.75], [-5.91, -1.84, 29.31], [-4.51, -1.95, 26.09], [-7.19, -1.69, 25.83], [-10.74, -0.85, 39.45], [-2.21, -0.37, 38.08], [-6.14, -8.26, 36.58], [-2.22, -0.36, 35.09], [-10.75, -0.85, 33.64], [-2.22, -0.37, 32.18], [-6.19, -8.33, 30.78], [-3.19, -1.51, 28.49], [-11.5, -1.44, 27.57], [-11.85, -2.69, 25.22]], "relaxed_positions_A": [[-10.98, -9.25, 6.63], [-10.03, -1.44, 6.72], [-7.61, -9.47, 6.81], [-6.19, -7.13, 7.13], [-8.0, -7.67, 7.8], [-10.82, -2.85, 7.83], [-9.8, -8.83, 8.38], [-8.4, -0.95, 8.5], [-8.84, -6.0, 8.57], [-6.31, -4.33, 8.89], [-9.24, -3.01, 8.96], [-6.22, -1.45, 9.02], [-5.45, -6.39, 9.1], [-7.14, -8.39, 9.46], [-10.91, -9.45, 10.09], [-8.12, -4.56, 9.86], [-9.26, -0.76, 10.59], [-10.79, -2.82, 10.89], [-10.21, -7.67, 10.91], [-7.12, -6.0, 11.09], [-9.79, -4.79, 11.2], [-7.47, -3.14, 11.39], [-8.08, -7.99, 11.47], [-6.51, -0.24, 11.74], [-8.18, -1.34, 12.28], [-10.9, -6.23, 12.28], [-9.86, -2.41, 12.88], [-8.28, -4.42, 13.15], [-8.86, -9.34, 13.2], [-6.49, -7.68, 13.4], [-9.22, -6.47, 13.48], [-6.13, -4.81, 13.68], [-5.55, -9.73, 13.73], [-7.14, -1.96, 14.0], [-10.9, -3.03, 14.6], [-8.18, -7.92, 14.6], [-9.22, -4.1, 15.2], [-10.8, -6.11, 15.47], [-10.22, -1.25, 15.52], [-7.14, -9.36, 15.72], [-9.86, -8.16, 15.8], [-7.5, -6.49, 16.0], [-8.08, -1.64, 16.05], [-6.49, -3.65, 16.32], [-8.18, -4.72, 16.92], [-10.9, -9.6, 16.92], [-9.86, -5.78, 17.52], [-8.28, -7.79, 17.8], [-8.86, -2.94, 17.84], [-6.49, -1.28, 18.05], [-9.22, -0.07, 18.13], [-6.13, -8.18, 18.33], [-5.55, -3.33, 18.38], [-7.14, -5.33, 18.65], [-10.9, -6.4, 19.25], [-8.18, -1.52, 19.25], [-9.25, -7.5, 19.85], [-10.81, -9.52, 20.09], [-10.24, -4.65, 20.17], [-7.07, -2.93, 20.34], [-9.85, -1.77, 20.45], [-7.53, -0.05, 20.61], [-8.07, -4.95, 20.7], [-6.52, -7.05, 20.94], [-8.18, -8.08, 21.5], [-10.85, -3.23, 21.66], [-9.84, -9.14, 22.16], [-8.21, -1.4, 22.38], [-8.85, -6.31, 22.56], [-6.49, -4.71, 22.62], [-9.0, -3.51, 22.53], [-6.08, -1.69, 22.82], [-5.63, -6.8, 23.02], [-7.07, -8.84, 23.22], [-5.41, -0.06, 23.75], [-8.08, -4.83, 23.79], [-8.88, -0.65, 24.42], [-10.23, -8.04, 24.74], [-7.2, -6.39, 24.75], [-8.13, -8.42, 25.09], [-5.53, -9.25, 6.63], [-4.58, -1.44, 6.72], [-13.06, -9.47, 6.81], [-11.64, -7.13, 7.13], [-13.45, -7.67, 7.8], [-5.37, -2.85, 7.83], [-15.25, -8.83, 8.38], [-2.95, -0.95, 8.5], [-3.39, -6.0, 8.57], [-11.76, -4.33, 8.89], [-3.79, -3.01, 8.96], [-11.67, -1.45, 9.02], [-10.9, -6.39, 9.1], [-12.6, -8.39, 9.46], [-5.46, -9.45, 10.09], [-2.67, -4.56, 9.86], [-3.81, -0.76, 10.59], [-5.34, -2.82, 10.89], [-4.76, -7.67, 10.91], [-12.58, -6.0, 11.09], [-4.34, -4.79, 11.2], [-2.02, -3.14, 11.39], [-13.53, -7.99, 11.47], [-1.06, -0.24, 11.74], [-2.73, -1.34, 12.28], [-5.45, -6.23, 12.28], [-4.41, -2.41, 12.88], [-2.83, -4.42, 13.15], [-14.31, -9.34, 13.2], [-11.94, -7.68, 13.4], [-3.77, -6.47, 13.48], [-11.58, -4.81, 13.68], [-11.0, -9.73, 13.73], [-1.68, -1.96, 14.0], [-5.45, -3.03, 14.6], [-13.63, -7.92, 14.6], [-3.77, -4.1, 15.2], [-5.35, -6.11, 15.47], [-4.77, -1.25, 15.52], [-12.59, -9.36, 15.72], [-15.31, -8.16, 15.8], [-12.95, -6.49, 16.0], [-2.63, -1.64, 16.05], [-11.94, -3.65, 16.32], [-2.73, -4.72, 16.92], [-5.45, -9.6, 16.92], [-4.41, -5.78, 17.52], [-13.73, -7.79, 17.8], [-3.41, -2.94, 17.84], [-1.04, -1.28, 18.05], [-3.77, -0.07, 18.13], [-11.58, -8.18, 18.33], [-11.0, -3.33, 18.38], [-12.59, -5.33, 18.65], [-5.45, -6.4, 19.25], [-2.73, -1.52, 19.25], [-14.69, -7.48, 19.85], [-5.35, -9.5, 20.09], [-4.78, -4.64, 20.17], [-12.52, -2.92, 20.37], [-4.37, -1.76, 20.44], [-2.06, -0.08, 20.63], [-13.52, -4.95, 20.69], [-11.99, -7.03, 20.93], [-13.65, -8.07, 21.52], [-5.4, -3.22, 21.66], [-15.32, -9.16, 22.14], [-2.75, -1.37, 22.43], [-14.34, -6.31, 22.61], [-11.99, -4.72, 22.57], [-3.57, -3.47, 22.6], [-11.54, -1.78, 23.01], [-11.05, -6.76, 22.97], [-12.51, -8.67, 23.22], [-10.71, -0.1, 23.85], [-13.55, -4.82, 23.78], [-3.64, -0.82, 24.56], [-4.8, -8.05, 24.74], [-12.5, -6.3, 24.8], [-13.62, -8.33, 25.12], [-12.36, -9.22, 39.49], [-14.73, -8.73, 38.13], [-13.21, -6.85, 36.63], [-14.74, -8.73, 35.14], [-12.37, -9.22, 33.69], [-14.73, -8.73, 32.23], [-13.28, -6.78, 30.82], [-14.77, -8.66, 29.26], [-12.51, -9.55, 28.01], [-5.69, -8.47, 27.11], [-11.58, -5.03, 39.49], [-3.04, -4.54, 38.13], [-12.43, -2.66, 36.63], [-3.05, -4.54, 35.14], [-11.59, -5.03, 33.69], [-3.05, -4.54, 32.23], [-1.72, -2.63, 30.62], [-12.41, -4.94, 28.91], [-11.41, -5.31, 26.38], [-3.05, -4.11, 26.65], [-8.46, -7.82, 39.49], [-10.83, -7.33, 38.13], [-9.31, -5.45, 36.63], [-10.84, -7.33, 35.14], [-8.47, -7.82, 33.69], [-10.84, -7.34, 32.23], [-9.4, -5.35, 30.68], [-10.91, -7.43, 29.49], [-8.2, -8.34, 28.43], [-10.61, -7.89, 26.91], [-7.68, -3.63, 39.49], [-10.05, -3.15, 38.13], [-8.54, -1.26, 36.63], [-10.06, -3.14, 35.14], [-7.69, -3.63, 33.69], [-10.06, -3.15, 32.23], [-8.56, -1.24, 30.72], [-10.19, -3.07, 29.23], [-7.69, -3.48, 28.09], [-9.33, -3.58, 25.99], [-4.57, -6.43, 39.49], [-6.94, -5.94, 38.13], [-5.42, -4.05, 36.63], [-6.95, -5.94, 35.14], [-4.58, -6.42, 33.69], [-6.94, -5.94, 32.23], [-5.21, -4.1, 30.71], [-6.95, -5.9, 29.45], [-4.33, -6.03, 28.17], [-6.91, -5.81, 26.79], [-3.79, -2.24, 39.49], [-6.16, -1.75, 38.13], [-10.09, -9.64, 36.63], [-6.17, -1.75, 35.14], [-3.8, -2.24, 33.69], [-6.17, -1.75, 32.23], [-9.97, -9.71, 30.79], [-5.94, -1.83, 29.36], [-4.55, -2.01, 26.13], [-7.19, -1.68, 25.79], [-10.8, -0.84, 39.49], [-2.27, -0.35, 38.13], [-6.2, -8.24, 36.63], [-2.28, -0.35, 35.14], [-10.81, -0.84, 33.69], [-2.27, -0.36, 32.23], [-6.26, -8.32, 30.82], [-3.24, -1.44, 28.5], [-11.55, -1.33, 27.59], [-11.9, -2.71, 25.29]], "largest_force_eV_per_A": 0.017}, "notes_on_the_results": {"warnings": ["GdScO₃'s bare levels, and so the dipole, are those of its partly filled plane, and may be far from a real surface's. So may the line-up, where the crystals hardly bond.", "The joined cell has rearranged, moving an atom of Au in AuSn by 2.9 Å, and another search could end elsewhere.", "Alone, the slab of AuSn has rearranged, moving an atom of Sn by 3.0 Å. Its bare levels are that slab's, and the work is measured against it."]}, "run_times": ["structure search with the learned potential PET-MAD and D3 (230 atoms): 1,122 s on 16 vCPUs (AMD EPYC).", "r²SCAN+rVV10 potentials and edges of a bulk crystal in our DFT code (20 atoms): 10 s on 16 vCPUs (AMD EPYC).", "HSE06 band edges of a bulk crystal in our DFT code (20 atoms): 62 s on 60 vCPUs (AMD EPYC).", "r²SCAN+rVV10 relaxation of a slab in our DFT code, 8 runs (160 to 230 atoms): 829 to 18,412 s each on 16 vCPUs (Intel Xeon).", "r²SCAN+rVV10 single point of a slab in our DFT code, 3 runs (230 atoms): 2,501 to 3,493 s each on 60 vCPUs (Intel Xeon).", "r²SCAN+rVV10 single point of a slab in our DFT code, 2 runs (160 atoms): 1,095 to 1,445 s each on 16 vCPUs (Intel Xeon).", "r²SCAN+rVV10 relaxation of a slab in our DFT code, 2 runs (70 atoms): 159 to 532 s each on 16 vCPUs (Intel Xeon).", "r²SCAN+rVV10 single point of a slab in our DFT code, 2 runs (70 atoms): 166 to 202 s each on 16 vCPUs (Intel Xeon).", "r²SCAN+rVV10 relaxation of a slab in our DFT code (230 atoms): 2,601 s on 60 vCPUs (Intel Xeon)."]}